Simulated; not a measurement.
{"material": "R-3m RbSmS₂(11-20) on Pnma YCuS₂(001)", "family": "junctions of semiconductors and insulators", "design": {"substrate": "YCuS2", "film": "RbSmS2", "fit": 1}, "method": "One abrupt interface between two stoichiometric slabs in vacuum, at 0 K, with the film strained to the substrate. Indices are on the axes of each space group's standard setting. Each crystal was relaxed beforehand in r²SCAN+rVV10 in VASP. The learned potential PET-MAD ranked its faces and endings, and with D3 chose the arrangement, and but for magnetic metals and some other magnets set the film's thinning and inner displacements and each slab's far face, which DFT holds as they are. r²SCAN+rVV10 in our DFT code (PAW, 480 eV, dipole correction) relaxed up to 6 Å on each side of the interface, and the same atoms of each slab alone, for up to three pairs of endings. The values are those of the pair with the highest work of separation less the cost of its two cuts, which is the potential's less what the bare slabs gain in DFT. Band edges are those of the unstrained bulk crystals in HSE06, plus any spin–orbit shift from r²SCAN in VASP, lined up by the atoms' potentials in each slab's middle, and followed to the interface along any field there.", "check_against_measurements": {"summary": "The valence offsets were compared with published measurements on 103 pairs, whatever face was measured, and the conduction offsets on 40, many of them derived from measured gaps. They were 0.91 and 0.93 eV off (root mean square). Half of the valence offsets were within 0.38 eV, but 19 missed by over 1 eV, and the worst by 3.9 eV. Sorted afterwards, those with a face that is said to be made neutral by a partly filled plane, or with a warning of a field, did no better than predicting no change, and those with a gap of over 6 eV were about 1.2 eV off. The work and the dipole are unchecked. About a fifth of the library was added after this comparison: most of its magnets, ordered alloys and semimetals, every crystal of over 24 atoms, and those with Pr, Nd or a noble gas.", "properties": {"valence offset": {"bar": "missed, with a mean error in a change of 0.92 eV, against a bar of 0.35 and 1.76 for predicting no change", "least_change_taken_as_resolved": "0.95 eV"}, "conduction offset": {"bar": "missed, with a mean error in a change of 0.70 eV, against a bar of 0.35 and 1.42 for predicting no change", "least_change_taken_as_resolved": "0.95 eV"}}}, "warnings": ["The 4f electrons of Sm are held in the core, as for a trivalent atom, by pslibrary's PAW files with an added f projector that was set by agreement with VASP.", "Nothing tests whether the two crystals would react, or whether this interface could be grown. Other faces, endings or oxygen contents can give very different values."], "caution": "Some of these results are doubtful; see the notes after them.", "substrate": {"formula": "YCuS2", "space_group": "Pnma", "lattice_lengths_A": [13.398, 3.93, 6.229], "face": "(001)", "cells_in_the_ending": 1, "outer_planes_before_relaxing": "Cu, S₂ at 0.8 Å, Y₂ at 2.3 Å", "hse06_gap_eV": 2.65, "r2scan_rvv10_gap_without_spin_orbit_coupling_eV": 1.89, "spin_orbit_coupling_included": true, "bare_ionisation_energy_eV": 6.17, "bare_electron_affinity_eV": 3.51}, "film": {"formula": "RbSmS2", "space_group": "R-3m", "lattice_lengths_A": [4.138, 4.138, 22.897], "face": "(11-20)", "cells_in_the_ending": 1, "outer_planes_before_relaxing": "RbSmS₂, RbSmS₂ at 2.1 Å", "note": "The lattice lengths are the unstrained crystal's, and the bare levels the strained film's.", "hse06_gap_eV": 3.09, "r2scan_rvv10_gap_without_spin_orbit_coupling_eV": 2.55, "spin_orbit_coupling_included": true, "bare_ionisation_energy_eV": 5.17, "bare_electron_affinity_eV": 2.08}, "fit": "2 cells of RbSmS₂(11-20) on 2 of YCuS₂(001), with [1-10-1] along [010], in 105.3 Å² and 168 atoms; the film is strained by −0.9% and −2.9% in the plane and +2.1% along its normal", "values": {"valence_offset_eV": -0.07, "conduction_offset_eV": 0.37, "work_of_separation_J_per_m2": 0.62, "shortest_distance_across_A": 2.17, "interface_dipole_eV": -1.07, "alignment": "between types I and II, as the two valence edges are nearly level"}, "standard_errors": {}, "definitions": {"valence_offset_eV": "The film's valence edge less the substrate's.", "conduction_offset_eV": "The film's conduction edge less the substrate's.", "work_of_separation_J_per_m2": "The energy to part the interface into two relaxed slabs, with the film still strained.", "shortest_distance_across_A": "The shortest distance between an atom of the substrate and one of the film.", "interface_dipole_eV": "How far joining raises the film's levels against the substrate's, from where a common vacuum level puts them."}, "search": ["the learned potential PET-MAD, with D3's dispersion, relaxed 32 placings, and has a work of separation of 0.68 J/m² for this one", "YCuS₂ ends, before relaxing and in one cell of its face, in Cu, S₂ at 0.8 Å, Y₂ at 2.3 Å", "RbSmS₂ ends, before relaxing and in one cell of its face, in RbSmS₂, RbSmS₂ at 2.1 Å", "the potential has no spin, and was given Y in place of Sm"], "other_endings": [], "bonding": "shortest distance across 2.17 Å (S–Cu, the film's atom first); contacts within 1.17 times their covalent radii and 0.7 Å of both atoms' shortest: S–Cu 1.9 per nm² at 2.17–2.25 Å, S–Y 0.9 per nm² at 2.69 Å, Sm–S 0.9 per nm² at 2.81 Å, Rb–S 4.7 per nm² at 3.15–3.65 Å, Rb–Cu 1.9 per nm² at 3.52–3.68 Å", "structure": {"cell_A": [[-7.86, 0.0, 0.0], [-3.93, -13.398, 0.0], [0.0, 0.0, 51.2]], "symbols": "Cu S S Y Y Cu S S S S Cu Y Y Cu S S S S Cu Y Y Cu S S S S Cu Y Y Cu S S S S Cu Y Y Cu S S S S Cu Y Y S S Cu Cu S S Y Y Cu S S S S Cu Y Y Cu S S S S Cu Y Y Cu S S S S Cu Y Y Cu S S S S Cu Y Y Cu S S S S Cu Y Y S S Cu Rb Sm S S Rb Sm S S Rb Sm S S Rb Sm S S Rb Sm S S Rb Sm S S Rb Sm S S Rb Sm S S Rb Sm S S Rb Sm S S Rb Sm S S Rb Sm S S Rb Sm S S Rb Sm S S Rb Sm S S Rb Sm S S Rb Sm S S Rb Sm S S", "substrate_atoms": 96, "positions_from_the_learned_potential_A": [[-4.92, -7.23, 6.51], [-6.88, -6.09, 6.9], [-4.92, -9.41, 6.8], [-4.92, -5.13, 8.58], [-6.88, -8.65, 8.32], [-6.88, -12.88, 9.65], [-6.88, -3.99, 9.94], [-4.92, -7.31, 10.04], [-4.91, -0.55, 10.02], [-6.88, -10.69, 10.09], [-6.88, -6.13, 10.83], [-6.88, -1.82, 11.57], [-4.91, -11.6, 11.65], [-4.91, -7.31, 12.38], [-4.91, -2.73, 13.1], [-6.88, -12.88, 13.15], [-6.88, -6.18, 13.18], [-4.91, -9.43, 13.23], [-4.91, -0.62, 13.95], [-4.91, -4.91, 14.69], [-6.88, -8.49, 14.75], [-6.88, -12.78, 15.49], [-6.88, -3.96, 16.21], [-4.91, -7.21, 16.26], [-4.91, -0.51, 16.29], [-6.88, -10.66, 16.34], [-6.88, -6.08, 17.07], [-6.88, -1.79, 17.81], [-4.91, -11.6, 17.86], [-4.91, -7.32, 18.6], [-4.91, -2.73, 19.33], [-6.88, -12.88, 19.38], [-6.88, -6.18, 19.41], [-4.91, -9.43, 19.46], [-4.92, -0.62, 20.23], [-4.92, -4.9, 20.85], [-6.88, -8.58, 21.02], [-6.99, -12.59, 21.72], [-6.88, -3.98, 22.42], [-4.92, -7.24, 22.57], [-4.91, -0.39, 22.56], [-6.99, -10.58, 22.83], [-6.91, -6.17, 22.82], [-6.82, -1.76, 24.01], [-4.9, -11.79, 23.95], [-4.82, -2.82, 25.31], [-6.83, -12.95, 25.5], [-2.91, -3.13, 26.47], [-8.85, -7.23, 6.51], [-2.95, -6.09, 6.9], [-8.85, -9.41, 6.8], [-8.85, -5.13, 8.58], [-2.95, -8.65, 8.32], [-10.81, -12.88, 9.65], [-2.95, -3.99, 9.94], [-8.85, -7.31, 10.04], [-0.98, -0.55, 10.02], [-10.81, -10.69, 10.09], [-2.95, -6.13, 10.83], [-2.95, -1.82, 11.57], [-8.84, -11.6, 11.65], [-8.84, -7.31, 12.38], [-0.98, -2.73, 13.1], [-10.81, -12.88, 13.15], [-2.95, -6.18, 13.18], [-8.84, -9.43, 13.23], [-0.98, -0.62, 13.95], [-8.84, -4.91, 14.69], [-2.95, -8.49, 14.75], [-10.81, -12.78, 15.49], [-2.95, -3.96, 16.21], [-8.84, -7.21, 16.26], [-0.98, -0.51, 16.29], [-10.81, -10.66, 16.34], [-2.95, -6.08, 17.07], [-2.95, -1.79, 17.81], [-8.84, -11.6, 17.86], [-8.84, -7.32, 18.6], [-0.98, -2.73, 19.33], [-10.81, -12.88, 19.38], [-2.95, -6.18, 19.41], [-8.84, -9.43, 19.46], [-0.99, -0.57, 20.09], [-8.83, -4.91, 20.84], [-2.94, -8.55, 21.0], [-10.71, -12.61, 21.73], [-2.94, -4.02, 22.39], [-8.84, -7.26, 22.55], [-0.94, -0.48, 22.4], [-10.72, -10.56, 22.81], [-2.93, -6.2, 22.85], [-2.93, -1.8, 23.85], [-8.89, -11.44, 24.68], [-0.96, -2.95, 25.46], [-10.95, -12.93, 25.6], [-1.07, -0.78, 26.25], [-4.45, -8.85, 44.69], [-9.36, -5.5, 43.98], [-7.41, -7.17, 44.4], [-3.46, -3.83, 44.4], [-5.43, -5.5, 42.41], [-8.38, -8.85, 42.48], [-8.22, -3.88, 42.29], [-2.65, -7.11, 42.29], [-4.45, -8.85, 40.23], [-9.37, -5.5, 40.25], [-7.32, -7.32, 40.31], [-3.55, -3.67, 40.31], [-5.44, -5.5, 38.27], [-8.38, -8.85, 38.27], [-8.3, -4.05, 38.27], [-2.58, -6.95, 38.27], [-4.45, -8.85, 36.16], [-9.37, -5.5, 36.16], [-7.31, -7.4, 36.16], [-3.56, -3.6, 36.16], [-5.44, -5.5, 34.05], [-8.38, -8.85, 34.05], [-8.3, -4.05, 34.05], [-2.58, -6.95, 34.05], [-4.39, -8.88, 31.99], [-9.34, -5.53, 32.06], [-7.29, -7.36, 32.02], [-3.58, -3.71, 32.09], [-5.38, -5.68, 30.12], [-8.17, -8.76, 29.77], [-8.18, -3.92, 30.14], [-2.47, -7.1, 29.93], [-5.18, -6.0, 25.75], [-9.22, -5.38, 28.28], [-7.27, -7.04, 27.91], [-3.59, -3.94, 28.36], [-6.42, -2.15, 44.69], [-7.4, -12.2, 43.98], [-1.51, -0.47, 44.4], [-9.35, -10.53, 44.4], [-11.33, -12.2, 42.41], [-2.49, -2.15, 42.48], [-6.25, -10.58, 42.29], [-4.62, -0.41, 42.29], [-6.42, -2.15, 40.23], [-7.4, -12.2, 40.25], [-1.43, -0.62, 40.31], [-9.44, -10.37, 40.31], [-11.33, -12.19, 38.27], [-2.49, -2.15, 38.27], [-6.33, -10.74, 38.27], [-4.54, -0.25, 38.27], [-6.42, -2.15, 36.16], [-7.4, -12.2, 36.16], [-1.42, -0.7, 36.16], [-9.45, -10.3, 36.16], [-11.33, -12.19, 34.05], [-2.49, -2.15, 34.05], [-6.33, -10.74, 34.05], [-4.54, -0.25, 34.05], [-6.41, -2.02, 32.01], [-7.39, -12.16, 32.01], [-1.43, -0.61, 32.12], [-9.39, -10.32, 31.88], [-11.02, -11.53, 29.12], [-2.47, -2.15, 30.11], [-6.2, -10.61, 29.99], [-4.54, -0.27, 29.93], [-6.33, -2.16, 27.98], [-7.09, -12.28, 28.15], [-1.14, -0.54, 28.51], [-8.7, -10.37, 27.16]], "relaxed_positions_A": [[-4.92, -7.23, 6.51], [-6.88, -6.09, 6.9], [-4.92, -9.41, 6.8], [-4.92, -5.13, 8.58], [-6.88, -8.65, 8.32], [-6.88, -12.88, 9.65], [-6.88, -3.99, 9.94], [-4.92, -7.31, 10.04], [-4.91, -0.55, 10.02], [-6.88, -10.69, 10.09], [-6.88, -6.13, 10.83], [-6.88, -1.82, 11.57], [-4.91, -11.6, 11.65], [-4.91, -7.31, 12.38], [-4.91, -2.73, 13.1], [-6.88, -12.88, 13.15], [-6.88, -6.18, 13.18], [-4.91, -9.43, 13.23], [-4.91, -0.62, 13.95], [-4.91, -4.91, 14.69], [-6.88, -8.49, 14.75], [-6.88, -12.78, 15.49], [-6.88, -3.96, 16.21], [-4.91, -7.21, 16.26], [-4.91, -0.51, 16.29], [-6.88, -10.66, 16.34], [-6.88, -6.08, 17.07], [-6.88, -1.79, 17.81], [-4.91, -11.6, 17.86], [-4.91, -7.32, 18.6], [-4.91, -2.73, 19.33], [-6.88, -12.88, 19.38], [-6.88, -6.18, 19.41], [-4.91, -9.43, 19.46], [-4.92, -0.61, 20.22], [-4.92, -4.9, 20.87], [-6.88, -8.57, 21.02], [-7.0, -12.61, 21.71], [-6.88, -3.97, 22.41], [-4.92, -7.23, 22.57], [-4.92, -0.4, 22.55], [-6.98, -10.58, 22.81], [-6.9, -6.17, 22.83], [-6.83, -1.76, 24.03], [-4.9, -11.79, 23.96], [-4.84, -2.81, 25.32], [-6.82, -12.95, 25.47], [-2.92, -3.08, 26.52], [-8.85, -7.23, 6.51], [-2.95, -6.09, 6.9], [-8.85, -9.41, 6.8], [-8.85, -5.13, 8.58], [-2.95, -8.65, 8.32], [-10.81, -12.88, 9.65], [-2.95, -3.99, 9.94], [-8.85, -7.31, 10.04], [-0.98, -0.55, 10.02], [-10.81, -10.69, 10.09], [-2.95, -6.13, 10.83], [-2.95, -1.82, 11.57], [-8.84, -11.6, 11.65], [-8.84, -7.31, 12.38], [-0.98, -2.73, 13.1], [-10.81, -12.88, 13.15], [-2.95, -6.18, 13.18], [-8.84, -9.43, 13.23], [-0.98, -0.62, 13.95], [-8.84, -4.91, 14.69], [-2.95, -8.49, 14.75], [-10.81, -12.78, 15.49], [-2.95, -3.96, 16.21], [-8.84, -7.21, 16.26], [-0.98, -0.51, 16.29], [-10.81, -10.66, 16.34], [-2.95, -6.08, 17.07], [-2.95, -1.79, 17.81], [-8.84, -11.6, 17.86], [-8.84, -7.32, 18.6], [-0.98, -2.73, 19.33], [-10.81, -12.88, 19.38], [-2.95, -6.18, 19.41], [-8.84, -9.43, 19.46], [-0.99, -0.58, 20.09], [-8.83, -4.91, 20.86], [-2.94, -8.55, 21.0], [-10.73, -12.64, 21.73], [-2.94, -4.01, 22.38], [-8.84, -7.24, 22.55], [-0.95, -0.49, 22.39], [-10.72, -10.57, 22.79], [-2.93, -6.19, 22.83], [-2.94, -1.8, 23.88], [-8.9, -11.46, 24.67], [-0.97, -2.97, 25.48], [-10.97, -12.95, 25.6], [-1.12, -0.82, 26.3], [-4.45, -8.85, 44.88], [-9.36, -5.5, 44.17], [-7.4, -7.17, 44.59], [-3.45, -3.84, 44.59], [-5.43, -5.5, 42.6], [-8.38, -8.85, 42.67], [-8.21, -3.89, 42.48], [-2.65, -7.12, 42.49], [-4.45, -8.85, 40.43], [-9.36, -5.5, 40.44], [-7.32, -7.33, 40.5], [-3.54, -3.68, 40.5], [-5.43, -5.5, 38.47], [-8.38, -8.85, 38.47], [-8.29, -4.05, 38.47], [-2.57, -6.95, 38.47], [-4.45, -8.85, 36.35], [-9.36, -5.5, 36.35], [-7.31, -7.4, 36.35], [-3.55, -3.6, 36.35], [-5.43, -5.5, 34.24], [-8.38, -8.85, 34.24], [-8.29, -4.05, 34.24], [-2.57, -6.95, 34.24], [-4.38, -8.86, 32.11], [-9.34, -5.54, 32.17], [-7.24, -7.36, 32.12], [-3.62, -3.73, 32.22], [-5.36, -5.67, 30.2], [-8.15, -8.74, 29.82], [-8.15, -3.91, 30.18], [-2.47, -7.07, 29.95], [-5.06, -6.0, 25.83], [-9.18, -5.34, 28.23], [-7.16, -7.03, 27.93], [-3.63, -3.94, 28.38], [-6.41, -2.15, 44.88], [-7.39, -12.2, 44.17], [-1.51, -0.47, 44.59], [-9.35, -10.54, 44.59], [-11.32, -12.2, 42.6], [-2.48, -2.15, 42.67], [-6.25, -10.59, 42.48], [-4.61, -0.42, 42.49], [-6.41, -2.15, 40.43], [-7.39, -12.2, 40.44], [-1.42, -0.63, 40.5], [-9.44, -10.38, 40.5], [-11.33, -12.2, 38.47], [-2.48, -2.15, 38.47], [-6.33, -10.75, 38.47], [-4.54, -0.25, 38.47], [-6.41, -2.15, 36.35], [-7.4, -12.2, 36.35], [-1.41, -0.7, 36.35], [-9.45, -10.3, 36.35], [-11.33, -12.2, 34.24], [-2.48, -2.15, 34.24], [-6.33, -10.75, 34.24], [-4.54, -0.25, 34.24], [-6.4, -2.02, 32.14], [-7.39, -12.15, 32.15], [-1.38, -0.6, 32.23], [-9.43, -10.31, 31.99], [-11.01, -11.52, 29.25], [-2.48, -2.15, 30.21], [-6.16, -10.63, 30.07], [-4.58, -0.28, 29.99], [-6.34, -2.17, 28.02], [-7.12, -12.27, 28.18], [-1.11, -0.53, 28.52], [-8.76, -10.34, 27.11]], "largest_force_eV_per_A": 0.057}, "notes_on_the_results": {"known_limit": "An outer plane is only partly filled on YCuS₂(001) (which keeps S₂ of a plane of S₄). Such a face's bare levels may be far from a real surface's, and so may the line-up where the crystals hardly bond. The comparison with measurements didn't count these among its partly filled polar planes. The crystals have begun to react or mix, which the values include, where atoms have lost at least half of their shortest bonds to their own crystal and are bonded to the other: 1 S of YCuS₂ (from Cu to Sm), 1 S of YCuS₂ (from Cu to Rb) and 1 Rb of RbSmS₂ (from S to S). Where our DFT code holds a lanthanide's 4f shell in the core, it uses pslibrary's PAW files with an added f projector. That projector was set by agreement with VASP, so a repeat in VASP isn't wholly independent.", "warnings": ["In the slab of RbSmS₂, the elements' potentials have shifted from the bulk's by amounts that differ by 0.30 eV, and their mean places its edges.", "The joined cell has rearranged, moving an atom of Cu in YCuS₂ by 3.2 Å and an atom of Rb in RbSmS₂ by 3.6 Å, and another search could end elsewhere."]}, "run_times": ["structure search with the learned potential PET-MAD and D3 (168 atoms): 284 s on 16 vCPUs (AMD EPYC).", "r²SCAN+rVV10 potentials and edges of a bulk crystal in our DFT code, 2 runs (4 to 16 atoms): 5 to 11 s each on 16 vCPUs (AMD EPYC).", "HSE06 band edges of a bulk crystal in our DFT code (16 atoms): 10 s on 16 vCPUs (AMD EPYC).", "HSE06 band edges of a bulk crystal in our DFT code (4 atoms): 29 s on 16 vCPUs (AMD EPYC).", "r²SCAN+rVV10 relaxation of a slab in our DFT code, 3 runs (72 to 168 atoms): 96 to 596 s each on 16 vCPUs (AMD EPYC, Intel Xeon).", "r²SCAN+rVV10 single point of a slab in our DFT code, 3 runs (72 to 168 atoms): 44 to 363 s each on 16 vCPUs (AMD EPYC, Intel Xeon)."]}